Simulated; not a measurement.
{"series": "Adsorption of the compounds MCp2 on a free monolayer of MoS₂", "what_changes": "the central atom M", "about": "These values are gathered from the members' own records, and the series may have further members that aren't given here. A pair of members is compared in the methods that have both. The methods disagree on it if two put it in opposite orders, each by more than any stated margin, and it's otherwise too close to tell if one is within that margin. Signs are counted likewise. A percentage is null where the mean size is within the margin. Agreement between methods doesn't show that they're right.", "quantities": [{"quantity": "adsorption energy, in eV", "methods_and_checks": ["Plane-wave PAW DFT, with one adsorbate in a periodic slab's cell. A learned potential proposed the poses, r²SCAN+rVV10 relaxed the best, and the other functionals took its lowest structure, which they relaxed again on metals and left as it was elsewhere, so another form may be lower in them. Each value is for the lowest structure found in which the adsorbate stays whole, counted from the clean slab and the free adsorbate, and is negative for binding. A member that reacted in every start, or in effect in its lowest structure, is missing. Reactions weren't searched for and no barrier was calculated, so a member with no remark on a lower product may be only metastable too. Members can also differ in their cell, as each one's coverage shows, and unlike surfaces in their slab's thickness and in how fully they're ended."], "members": [{"member": "MgCp2", "note": "0.7 per nm²; no bond to the surface; its class is unchecked against measurements", "r²SCAN+rVV10": -0.52, "rev-vdW-DF2": -0.5, "RPBE-D3": -0.49, "HSE06-D3": -0.67, "ωB97M-V": -0.62}, {"member": "CoCp2", "note": "0.7 per nm²; no bond to the surface; its class is unchecked against measurements; its own record has a doubt", "r²SCAN+rVV10": -0.71, "rev-vdW-DF2": -0.74, "RPBE-D3": -0.77, "HSE06-D3": -0.66}, {"member": "NiCp2", "note": "0.7 per nm²; no bond to the surface; its class is unchecked against measurements", "r²SCAN+rVV10": -0.56, "rev-vdW-DF2": -0.55, "RPBE-D3": -0.53, "HSE06-D3": -0.67, "ωB97M-V": -0.61}, {"member": "RuCp2", "note": "0.7 per nm²; no bond to the surface; its class is unchecked against measurements", "r²SCAN+rVV10": -0.47, "rev-vdW-DF2": -0.44, "RPBE-D3": -0.46, "HSE06-D3": -0.63, "ωB97M-V": -0.57}], "agreement": {"margin": 0.05, "all methods": {"on_each_member's_sign": {"agree": 4, "disagree": 0}, "on_each_pair's_order": {"agree": 0, "disagree": 0, "too_close_to_tell": 6}}, "rev-vdW-DF2 against r²SCAN+rVV10": {"on_each_member's_sign": {"agree": 4, "disagree": 0}, "on_each_pair's_order": {"agree": 4, "disagree": 0, "too_close_to_tell": 2}, "mean_difference": 0.0075, "mean_absolute_difference_as_percent_of_the_mean_size": 4.0, "mean_absolute_difference_in_changes_between_members_as_percent_of_their_mean_size": 25.0}, "RPBE-D3 against r²SCAN+rVV10": {"on_each_member's_sign": {"agree": 4, "disagree": 0}, "on_each_pair's_order": {"agree": 4, "disagree": 0, "too_close_to_tell": 2}, "mean_difference": 0.0025, "mean_absolute_difference_as_percent_of_the_mean_size": 5.8, "mean_absolute_difference_in_changes_between_members_as_percent_of_their_mean_size": 38.2}, "HSE06-D3 against r²SCAN+rVV10": {"on_each_member's_sign": {"agree": 4, "disagree": 0}, "on_each_pair's_order": {"agree": 0, "disagree": 0, "too_close_to_tell": 6}, "mean_difference": -0.0925, "mean_absolute_difference_as_percent_of_the_mean_size": 20.8, "mean_absolute_difference_in_changes_between_members_as_percent_of_their_mean_size": 88.2}, "ωB97M-V against r²SCAN+rVV10": {"on_each_member's_sign": {"agree": 3, "disagree": 0}, "on_each_pair's_order": {"agree": 0, "disagree": 0, "too_close_to_tell": 3}, "mean_difference": -0.0833, "mean_absolute_difference_as_percent_of_the_mean_size": 16.1, "mean_absolute_difference_in_changes_between_members_as_percent_of_their_mean_size": 55.6}}}]}